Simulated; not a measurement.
{"subject": "Diffusion of the Si interstitial along the Σ3 (112)[1-10] symmetric tilt boundary of CoSi2 (fluorite)", "series": ["Interstitials diffusing along the Σ3 (112)[1-10] symmetric tilt boundary of CoSi2 (fluorite), in which the moving element changes", "Diffusion of the Si interstitial along grain boundaries of CoSi2 (fluorite), in which the boundary changes"], "method": "Plane-wave PAW r²SCAN, at a cutoff of 510 eV, with no spin–orbit coupling, zero-point energy, tunnelling or entropy. The periodic cell has 198 sites and one defect, 9.2 Å from its images. Its size is fixed, as are the atoms at its second boundary, 12.1 Å away. The perfect crystal's cell has 96 sites, and meshes that are about as dense. The perfect crystal's lowest form was also relaxed in r²SCAN in a cell of 324 sites. That changes its lowest energy by -0.23 eV in r²SCAN, and the segregation energies count from there. PBEsol and RPBE take r²SCAN's change. The perfect crystal's barriers are still the smaller cell's. A learned potential proposed the defect's forms and the hops between them, some of several atoms at once, within about 4.5 Å of the boundary. An optimiser of ours then relaxed on r²SCAN's forces the forms that might be lowest, and the forms and saddles of the lowest routes, aiming at 0.03 eV/Å, on 4 k-points and with a Gaussian smearing of 0.25 eV. Those runs had no spin. Hops in which atoms pass from site to site in a ring round the cell, or that take an antisite about half its width from the rest of the defect, were left out. Each relaxed hop was traced from end to end, in steps that move no atom by more than about 1 Å, so a short one may have no points but its ends and its top. No frequencies were calculated. Each energy is a single point on 24 k-points, with a search for lower electronic states, extrapolated from a smearing of 0.15 eV. There the program solves a few k-points and interpolates to the rest, and the search's trials take a coarser mesh. The other methods are such single points on r²SCAN's deciding structures, on 24 k-points, scaled to their own volume of CoSi2: PBEsol (390 eV, lengths × 0.9993) and RPBE (390 eV, lengths × 1.0144). Lengths, charges and moments are r²SCAN's. A route is a chain of hops that carries the defect on without end, at least partly along the named direction, and its migration barrier is its highest point over that defect's lowest form. Forms with Si on the other element's site, beside an extra atom of that, were sought too, and a barrier counts from one if it's lowest. Hops to them weren't sought systematically, though any that turned up count, and that atom wasn't followed away. The clean boundary has the crystal's composition, and a strongly bound defect may mean that a real one doesn't. Each migration barrier counts from the lowest state in its own cell, so where the boundary binds the mover it can have a higher one than the crystal and still carry more.", "known_errors": "In random cases without a gap, a second search, twice as hard and on another potential, changed the easiest direction's value by 0.03 eV on average (2% of the mean value), and by over 0.1 eV in 4 of 32, and the other direction's by 0.02 eV on average (1% of the mean value), and by over 0.1 eV in 3 of 32. In tests, mostly of metals' grain boundaries, a new search in a cell of about twice the area changed the easiest direction's value by 0.15 eV on average (8% of the mean value), and by over 0.1 eV in 7 of 12, and the other direction's by 0.13 eV on average (6% of the mean value), and by over 0.1 eV in 3 of 11. One ordered boundary or interface at 0 K isn't a real one, which is more disordered and has many routes. ", "lab_check": "Too few measurements could be compared to pass or fail our migration barriers in conducting compounds. The mean error of r²SCAN was 1.56 eV for 3 loosely measured activation energies of guests in films of TiN (205% of their size, with all of ours too high). Such measurements disagree widely, and a film may have open gaps between its grains.", "clean_boundary": {"method": "r²SCAN", "crystal": "fluorite", "sigma": 3, "disorientation_deg": 60.0, "energy_J_m2": 0.712, "excess_volume_A": 0.14, "roomiest_hole_radius_A": 2.33, "roomiest_hole_radius_in_the_bulk_A": 2.3, "repeat_in_coincidence_cells": 1, "found_by": "A search of 869 trials on interatomic potentials, ranked by the learned PET-MAD, varied the grains' slide, the boundary's number of atoms and its repeat, at the crystal's composition. r²SCAN relaxed the lowest candidates, and this is the lowest of those that ended soundly, or the simplest that ties with it."}, "doubts": ["Some of these results are doubtful; see the notes after them."], "in_the_perfect_crystal": [{"defect": "the Si interstitial", "searched": {"PET-MAD": {"starts": 61, "forms": 1, "paths": 4}, "r²SCAN": {"forms": 4, "paths": 1}}, "forms": [{"form": "A", "antisites": ["Si on Co"], "atoms_between_sites": ["Co"], "Si_atom_farthest_off_a_site": {"neighbours_A": {"Si": [2.44, 2.45, 2.45, 2.45, 2.45, 2.46, 2.46, 2.46]}, "next_atom_beyond_those_A": 3.72, "Voronoi_volume_A3": 12.7, "from_the_nearest_Si_site_A": 2.3, "Bader_charge_e": -0.79}, "host_atoms_well_off_their_sites": 2, "over_the_lowest_form_eV": {"r²SCAN": 0.0}}, {"form": "B", "antisites": ["Si on Co"], "atoms_between_sites": ["Co"], "Si_atom_farthest_off_a_site": {"neighbours_A": {"Co": [2.23], "Si": [2.41, 2.41, 2.41, 2.42, 2.58, 2.58, 2.59, 2.59]}, "next_atom_beyond_those_A": 3.72, "Voronoi_volume_A3": 12.5, "from_the_nearest_Si_site_A": 2.28, "Bader_charge_e": -0.43}, "host_atoms_well_off_their_sites": 2, "over_the_lowest_form_eV": {"r²SCAN": 0.09}}, {"form": "C", "atoms_between_sites": ["Si"], "Si_atom_farthest_off_a_site": {"neighbours_A": {"Si": [2.47, 2.47, 2.47, 2.47, 2.47, 2.48, 2.48, 2.48], "Co": [2.54, 2.54, 2.54, 2.54, 2.54, 2.55]}, "next_atom_beyond_those_A": 4.4, "Voronoi_volume_A3": 10.5, "from_the_nearest_Si_site_A": 2.3, "Bader_charge_e": 0.46}, "host_atoms_well_off_their_sites": 1, "over_the_lowest_form_eV": {"r²SCAN": 0.97}}], "main_hops": [{"hop": 1, "between_forms": ["C", "C"], "atoms_that_move_A": [["Si", 2.25], ["Si", 2.25]], "Si_at_the_top": {"neighbours_A": {"Co": [2.12, 2.23, 2.23], "Si": [2.2, 2.3, 2.3]}, "next_atom_beyond_those_A": 2.6, "Voronoi_volume_A3": 11.8}, "top_over_its_two_ends_eV": {"r²SCAN": [2.06, 2.06]}, "top_over_the_lowest_form_eV": {"r²SCAN": 3.03}}], "lowest_route_in_any_direction": {"hops_in_a_repeat": 1, "repeat_A": 3.76, "highest_hop": 1, "migration_barrier_eV": {"r²SCAN": 3.03, "PBEsol": 2.78, "RPBE": 2.61}}}], "at_the_boundary": [{"defect": "the Si interstitial", "searched": {"PET-MAD": {"starts": 276, "forms": 27, "paths": 381}, "r²SCAN": {"forms": 12, "paths": 7, "further_tops_looked_at": 19}}, "forms": [{"form": "A", "antisites": ["Si on Co"], "atoms_between_sites": ["Co"], "Si_atom_farthest_off_a_site": {"height_A": 0.11, "neighbours_A": {"Si": [2.43, 2.49, 2.49, 2.54, 2.55, 2.55, 2.57, 2.57]}, "next_atom_beyond_those_A": 3.55, "Voronoi_volume_A3": 14.7, "from_the_nearest_Si_site_A": 2.31, "Bader_charge_e": -0.61}, "host_atoms_well_off_their_sites": 2, "over_the_lowest_form_eV": {"r²SCAN": 0.0}}, {"form": "B", "antisites": ["Si on Co"], "atoms_between_sites": ["Co"], "Si_atom_farthest_off_a_site": {"height_A": 0.08, "neighbours_A": {"Co": [2.35], "Si": [2.45, 2.5, 2.5, 2.51, 2.55, 2.55, 2.56, 2.67]}, "next_atom_beyond_those_A": 3.55, "Voronoi_volume_A3": 13.5, "from_the_nearest_Si_site_A": 2.28, "Bader_charge_e": -0.42}, "host_atoms_well_off_their_sites": 2, "over_the_lowest_form_eV": {"r²SCAN": 0.02}}, {"form": "C", "antisites": ["Si on Co"], "atoms_between_sites": ["Co"], "Si_atom_farthest_off_a_site": {"height_A": 0.17, "neighbours_A": {"Co": [2.3], "Si": [2.47, 2.47, 2.5, 2.5, 2.54, 2.62, 2.62, 2.77]}, "next_atom_beyond_those_A": 3.53, "Voronoi_volume_A3": 14.1, "from_the_nearest_Si_site_A": 2.3, "Bader_charge_e": -0.22}, "host_atoms_well_off_their_sites": 2, "over_the_lowest_form_eV": {"r²SCAN": 0.23}}, {"form": "D", "atoms_between_sites": ["Si"], "Si_atom_farthest_off_a_site": {"height_A": 0.84, "neighbours_A": {"Co": [2.25, 2.25, 2.48, 2.49], "Si": [2.36, 2.49, 2.49, 2.56, 2.71, 2.78, 2.78, 2.78]}, "next_atom_beyond_those_A": 3.33, "Voronoi_volume_A3": 11.9, "from_the_nearest_Si_site_A": 2.2, "Bader_charge_e": 0.34}, "host_atoms_well_off_their_sites": 1, "over_the_lowest_form_eV": {"r²SCAN": 0.31}}, {"form": "E", "atoms_between_sites": ["Si"], "Si_atom_farthest_off_a_site": {"height_A": 0.85, "neighbours_A": {"Co": [2.25, 2.25, 2.48, 2.49], "Si": [2.36, 2.48, 2.49, 2.55, 2.7, 2.77, 2.78, 2.78]}, "next_atom_beyond_those_A": 3.33, "Voronoi_volume_A3": 11.9, "from_the_nearest_Si_site_A": 2.2, "Bader_charge_e": 0.33}, "host_atoms_well_off_their_sites": 1, "over_the_lowest_form_eV": {"r²SCAN": 0.31}}, {"form": "F", "atoms_between_sites": ["Si", "Si"], "Si_atom_farthest_off_a_site": {"height_A": 0.59, "neighbours_A": {"Co": [2.27, 2.32, 2.35], "Si": [2.46, 2.46, 2.57, 2.6, 2.6, 2.62]}, "next_atom_beyond_those_A": 2.96, "Voronoi_volume_A3": 12.9, "from_the_nearest_Si_site_A": 1.94, "Bader_charge_e": 0.32}, "host_atoms_well_off_their_sites": 1, "over_the_lowest_form_eV": {"r²SCAN": 0.45}}, {"form": "G", "atoms_between_sites": ["Si", "Si"], "Si_atom_farthest_off_a_site": {"height_A": 0.08, "neighbours_A": {"Si": [2.3, 2.34, 2.5, 2.5, 2.68, 2.85], "Co": [2.32, 2.42, 2.44]}, "next_atom_beyond_those_A": 3.24, "Voronoi_volume_A3": 13.2, "from_the_nearest_Si_site_A": 1.21, "Bader_charge_e": 0.06}, "host_atoms_well_off_their_sites": 2, "over_the_lowest_form_eV": {"r²SCAN": 0.6}}, {"form": "H", "atoms_between_sites": ["Si", "Si"], "Si_atom_farthest_off_a_site": {"height_A": 0.09, "neighbours_A": {"Si": [2.3, 2.35, 2.47, 2.5, 2.66, 2.85], "Co": [2.34, 2.38, 2.46]}, "next_atom_beyond_those_A": 3.23, "Voronoi_volume_A3": 13.2, "from_the_nearest_Si_site_A": 1.19, "Bader_charge_e": 0.04}, "host_atoms_well_off_their_sites": 2, "over_the_lowest_form_eV": {"r²SCAN": 0.62}}, {"form": "I", "atoms_between_sites": ["Si"], "Si_atom_farthest_off_a_site": {"height_A": 0.14, "neighbours_A": {"Si": [2.27, 2.44, 2.45, 2.45, 2.57, 2.6, 2.85, 2.86], "Co": [2.36, 2.36, 2.37, 2.46, 2.46]}, "next_atom_beyond_those_A": 3.36, "Voronoi_volume_A3": 10.5, "from_the_nearest_Si_site_A": 1.82, "Bader_charge_e": 0.32}, "host_atoms_well_off_their_sites": 1, "over_the_lowest_form_eV": {"r²SCAN": 0.71}}, {"form": "J", "atoms_between_sites": ["Si"], "Si_atom_farthest_off_a_site": {"height_A": 0.05, "neighbours_A": {"Co": [2.28, 2.3, 2.36, 2.39], "Si": [2.33, 2.41, 2.47, 2.5, 2.56, 2.58, 2.63, 2.8]}, "next_atom_beyond_those_A": 3.07, "Voronoi_volume_A3": 10.4, "from_the_nearest_Si_site_A": 2.03, "Bader_charge_e": 0.41}, "host_atoms_well_off_their_sites": 1, "over_the_lowest_form_eV": {"r²SCAN": 0.79}}, {"form": "K", "atoms_between_sites": ["Si"], "Si_atom_farthest_off_a_site": {"height_A": 1.95, "neighbours_A": {"Co": [2.3, 2.3, 2.35, 2.41], "Si": [2.3, 2.49, 2.49, 2.52, 2.52, 2.52, 2.57, 2.71]}, "next_atom_beyond_those_A": 3.04, "Voronoi_volume_A3": 10.4, "from_the_nearest_Si_site_A": 1.95, "Bader_charge_e": 0.43}, "host_atoms_well_off_their_sites": 1, "over_the_lowest_form_eV": {"r²SCAN": 0.88}}, {"form": "L", "atoms_between_sites": ["Si", "Si"], "Si_atom_farthest_off_a_site": {"height_A": 1.69, "neighbours_A": {"Co": [2.21, 2.23, 2.3, 2.41], "Si": [2.39, 2.49, 2.49, 2.52, 2.59]}, "next_atom_beyond_those_A": 2.82, "Voronoi_volume_A3": 11.2, "from_the_nearest_Si_site_A": 1.69, "Bader_charge_e": 0.54}, "host_atoms_well_off_their_sites": 2, "over_the_lowest_form_eV": {"r²SCAN": 0.9}}], "main_hops": [{"hop": 1, "between_forms": ["F", "E"], "atoms_that_move_A": [["Si", 0.68]], "Si_at_the_top": {"height_A": 0.19, "neighbours_A": {"Co": [2.33, 2.48, 2.74], "Si": [2.39, 2.45, 2.5, 2.58, 2.71, 2.71]}, "next_atom_beyond_those_A": 3.31, "Voronoi_volume_A3": 14.2, "Bader_charge_e": -0.01}, "top": "A saddle that converged only to 0.19 eV/Å.", "top_over_its_two_ends_eV": {"r²SCAN": [0.05, 0.18]}, "top_over_the_lowest_form_eV": {"r²SCAN": 0.5}}, {"hop": 2, "between_forms": ["F", "H"], "atoms_that_move_A": [["Si", 1.52], ["Si", 1.28], ["Si", 0.89]], "Si_at_the_top": {"height_A": 0.2, "neighbours_A": {"Co": [2.28, 2.45, 2.55], "Si": [2.38, 2.39, 2.52, 2.75, 2.77, 2.88]}, "next_atom_beyond_those_A": 2.92, "Voronoi_volume_A3": 13.4, "Bader_charge_e": 0.2}, "top_over_its_two_ends_eV": {"r²SCAN": [0.24, 0.07]}, "top_over_the_lowest_form_eV": {"r²SCAN": 0.69}}, {"hop": 3, "between_forms": ["L", "K"], "atoms_that_move_A": [["Si", 1.12]], "Si_at_the_top": {"height_A": 0.78, "neighbours_A": {"Co": [2.17, 2.23, 2.27], "Si": [2.42, 2.42, 2.44]}, "next_atom_beyond_those_A": 2.76, "Voronoi_volume_A3": 13.5, "Bader_charge_e": 0.34}, "top_over_its_two_ends_eV": {"r²SCAN": [0.24, 0.25]}, "top_over_the_lowest_form_eV": {"r²SCAN": 1.13}}, {"hop": 4, "between_forms": ["L", "E"], "atoms_that_move_A": [["Si", 1.7], ["Si", 1.68]], "Si_at_the_top": {"height_A": 0.46, "neighbours_A": {"Co": [2.23, 2.33, 2.66], "Si": [2.25, 2.41, 2.42, 2.54, 2.65, 2.71]}, "next_atom_beyond_those_A": 3.04, "Voronoi_volume_A3": 12.7, "Bader_charge_e": 0.03}, "top_over_its_two_ends_eV": {"r²SCAN": [0.26, 0.84]}, "top_over_the_lowest_form_eV": {"r²SCAN": 1.15}}, {"hop": 5, "between_forms": ["E", "I"], "atoms_that_move_A": [["Si", 2.51], ["Si", 2.28]], "Si_at_the_top": {"height_A": 0.12, "neighbours_A": {"Co": [2.14, 2.22], "Si": [2.3, 2.33, 2.36, 2.48, 2.51, 2.72]}, "next_atom_beyond_those_A": 2.95, "Voronoi_volume_A3": 12.3, "Bader_charge_e": 0.13}, "top_over_its_two_ends_eV": {"r²SCAN": [1.11, 0.71]}, "top_over_the_lowest_form_eV": {"r²SCAN": 1.42}}, {"hop": 6, "between_forms": ["I", "K"], "atoms_that_move_A": [["Si", 1.95], ["Si", 1.68]], "Si_at_the_top": {"height_A": 1.01, "neighbours_A": {"Co": [2.13, 2.19, 2.19], "Si": [2.25, 2.34, 2.34, 2.55]}, "next_atom_beyond_those_A": 2.78, "Voronoi_volume_A3": 11.3, "Bader_charge_e": 0.49}, "top_over_its_two_ends_eV": {"r²SCAN": [0.93, 0.76]}, "top_over_the_lowest_form_eV": {"r²SCAN": 1.64}}], "lowest_route_along_[1-10]": {"hops_in_a_repeat": 4, "repeat_A": {"[1-10]": 3.76, "[11-1]": 0.0}, "highest_hop": 2, "migration_barrier_eV": {"r²SCAN": 0.69, "PBEsol": 0.44, "RPBE": 0.48}}, "lowest_route_along_[11-1]": {"hops_in_a_repeat": 4, "repeat_A": {"[1-10]": 3.76, "[11-1]": 9.21}, "highest_hop": 6, "migration_barrier_eV": {"r²SCAN": 1.64, "PBEsol": 1.57, "RPBE": 1.45}}}], "result": {"in the perfect crystal": {"migration_barrier_eV": {"r²SCAN": 3.03, "PBEsol": 2.78, "RPBE": 2.61}}, "along [1-10]": {"migration_barrier_eV": {"r²SCAN": 0.69, "PBEsol": 0.44, "RPBE": 0.48}}, "along [11-1]": {"migration_barrier_eV": {"r²SCAN": 1.64, "PBEsol": 1.57, "RPBE": 1.45}}, "segregation_energy_eV_negative_if_bound": {"r²SCAN": 0.1, "PBEsol": -0.09, "RPBE": -0.02}, "easiest_top_over_the_lowest_state_in_the_perfect_crystal_eV": {"r²SCAN": 0.79, "PBEsol": 0.36, "RPBE": 0.46}, "easiest_direction_less_the_perfect_crystal_eV": {"r²SCAN": -2.34, "PBEsol": -2.34, "RPBE": -2.14}, "agreement": "The methods agree on the sign. In r²SCAN, PBEsol and RPBE the migration barrier is lower along the boundary. They span 0.20 eV, or 9% of the largest.", "with_the_segregation_energy_counted": {"about": "That difference plus the segregation energy is the change in the activation energy of the flux that this defect carries, while it's dilute and in equilibrium with the perfect crystal. A strongly bound one soon fills its sites, and then gains less. Another defect may carry more.", "easiest_direction_less_the_perfect_crystal_eV": {"r²SCAN": -2.25, "PBEsol": -2.43, "RPBE": -2.16}, "agreement": "The methods agree on the sign. In r²SCAN, PBEsol and RPBE that flux has a lower activation energy along the boundary. They span 0.27 eV, or 11% of the largest."}, "log10_rates": {"about": "The common logarithm of (kT/h) exp(−E/kT), per second, with that migration barrier as E. The prefactor is assumed, and entropies and correlation are left out, so it may be off by a few powers of ten. It's for a defect that is already there.", "at_100_C": {"easiest direction": {"r²SCAN": 3.6, "PBEsol": 6.9, "RPBE": 6.4, "spread": 3.3}, "perfect crystal": {"r²SCAN": -28.0, "PBEsol": -24.7, "RPBE": -22.4, "spread": 5.6}}, "at_400_C": {"easiest direction": {"r²SCAN": 8.0, "PBEsol": 9.9, "RPBE": 9.6, "spread": 1.9}, "perfect crystal": {"r²SCAN": -9.5, "PBEsol": -7.7, "RPBE": -6.4, "spread": 3.1}}}}, "structures": {"of": "the Si interstitial, at the boundary, relaxed in r²SCAN", "cell_A": [[11.276, 0.0, 0.0], [0.0, 9.2068, 0.0], [0.0, 0.0, 24.1439]], "boundary_at_z_A": 12.07, "symbols": "Co Co Co Co Co Co Co Co Co Si Si Si Si Si Si Si Si Si Si Si Si Si Si Si Si Si Si Co Co Co Co Co Co Co Co Co Co Co Co Co Co Co Co Co Co Co Co Co Co Co Co Co Co Co Co Co Co Co Co Co Co Co Co Co Co Co Co Co Co Co Co Co Co Co Co Co Co Co Co Co Co Co Co Co Si Si Si Si Si Si Si Si Si Si Si Si Si Si Si Si Si Si Si Si Si Si Si Si Si Si Si Si Si Si Si Si Si Si Si Si Si Si Si Si Si Si Si Si Si Si Si Si Si Si Si Si Si Si Si Si Si Si Si Si Si Si Si Si Si Si Si Si Si Si Si Si Si Si Si Si Si Si Si Si Si Si Si Si Si Si Si Si Si Si Si Si Si Si Si Si Si Si Si Si Si Si Si Si Si Si Si Si Si Si Si Si Si Si Si", "lowest_form_A": [[0.94, 4.94, 1.14], [0.94, 4.34, 22.95], [2.82, 7.7, 24.0], [4.7, 4.94, 1.14], [4.7, 4.34, 22.95], [6.58, 7.7, 24.0], [8.46, 4.94, 1.14], [8.46, 4.34, 22.95], [10.34, 7.7, 24.0], [0.94, 2.66, 0.97], [0.94, 7.25, 1.17], [0.94, 2.05, 22.77], [0.94, 6.71, 22.86], [2.82, 5.31, 23.99], [2.82, 0.88, 24.14], [4.7, 2.66, 0.97], [4.7, 7.25, 1.17], [4.7, 2.05, 22.77], [4.7, 6.71, 22.86], [6.58, 5.31, 23.99], [6.58, 0.88, 24.14], [8.46, 2.66, 0.97], [8.46, 7.25, 1.17], [8.46, 2.05, 22.77], [8.46, 6.71, 22.86], [10.34, 5.31, 23.99], [10.34, 0.88, 24.14], [2.82, 1.85, 2.0], [0.94, 8.04, 3.24], [2.82, 4.92, 4.34], [0.94, 1.85, 5.36], [2.82, 7.98, 6.5], [0.93, 4.9, 7.59], [2.84, 1.83, 8.62], [0.92, 7.96, 9.78], [2.8, 4.83, 10.87], [0.92, 1.58, 11.94], [2.82, 4.39, 13.3], [0.92, 7.43, 14.06], [2.82, 1.23, 15.31], [0.93, 4.32, 16.45], [2.81, 7.38, 17.44], [0.94, 1.23, 18.6], [2.82, 4.28, 19.69], [0.94, 7.35, 20.7], [2.82, 1.18, 21.91], [6.58, 1.85, 2.0], [4.7, 8.04, 3.24], [6.58, 4.92, 4.34], [4.7, 1.85, 5.34], [6.58, 7.98, 6.5], [4.7, 4.9, 7.59], [6.56, 1.83, 8.62], [4.7, 7.93, 9.78], [6.59, 4.83, 10.87], [-0.94, 0.23, 10.76], [6.57, 4.39, 13.3], [4.7, 7.45, 14.1], [6.57, 1.23, 15.31], [4.7, 4.34, 16.47], [6.58, 7.38, 17.44], [4.7, 1.23, 18.6], [6.58, 4.28, 19.69], [4.7, 7.35, 20.69], [6.58, 1.18, 21.91], [10.34, 1.85, 2.0], [8.45, 8.04, 3.24], [10.34, 4.92, 4.34], [8.46, 1.85, 5.36], [10.34, 7.97, 6.46], [8.47, 4.9, 7.59], [10.34, 1.79, 8.67], [8.47, 7.96, 9.78], [10.33, 4.87, 10.92], [8.48, 1.58, 11.94], [10.33, 4.29, 13.26], [8.47, 7.43, 14.06], [10.33, 1.2, 15.35], [8.46, 4.32, 16.45], [10.34, 7.37, 17.44], [8.45, 1.23, 18.6], [10.34, 4.27, 19.69], [8.46, 7.35, 20.7], [10.34, 1.19, 21.91], [2.82, 8.72, 2.09], [2.82, 4.17, 2.2], [0.94, 1.12, 3.19], [0.94, 5.7, 3.26], [2.82, 2.6, 4.25], [2.82, 7.23, 4.33], [0.94, 8.75, 5.4], [0.94, 4.15, 5.41], [2.82, 1.08, 6.44], [2.81, 5.67, 6.5], [0.93, 2.6, 7.54], [0.94, 7.19, 7.57], [2.81, 8.71, 8.64], [2.82, 4.14, 8.64], [0.99, 1.04, 9.65], [0.93, 5.6, 9.75], [2.79, 7.14, 10.7], [2.7, 2.54, 10.73], [0.96, 3.94, 11.99], [0.84, 8.44, 12.03], [2.8, 6.63, 13.08], [2.68, 2.13, 13.3], [0.93, 0.53, 14.2], [0.92, 5.1, 14.31], [2.79, 8.14, 15.28], [2.82, 3.58, 15.4], [0.93, 6.64, 16.34], [0.93, 2.01, 16.44], [2.82, 0.48, 17.49], [2.81, 5.08, 17.53], [0.94, 8.13, 18.53], [0.94, 3.53, 18.6], [2.82, 6.58, 19.61], [2.82, 1.99, 19.69], [0.94, 0.45, 20.73], [0.94, 5.06, 20.75], [2.82, 8.12, 21.72], [2.82, 3.58, 21.84], [6.58, 8.72, 2.09], [6.58, 4.17, 2.2], [4.7, 1.12, 3.18], [4.7, 5.7, 3.27], [6.58, 2.6, 4.25], [6.58, 7.23, 4.33], [4.7, 8.75, 5.42], [4.7, 4.15, 5.4], [6.58, 1.08, 6.44], [6.58, 5.67, 6.5], [4.7, 2.61, 7.5], [4.7, 7.2, 7.57], [6.58, 8.71, 8.64], [6.58, 4.14, 8.64], [4.7, 1.0, 9.59], [4.7, 5.6, 9.75], [6.6, 7.14, 10.7], [6.69, 2.54, 10.73], [4.7, 4.1, 11.97], [4.7, 8.2, 12.03], [6.59, 6.63, 13.09], [6.72, 2.13, 13.3], [4.69, 0.49, 14.32], [4.7, 5.12, 14.34], [6.6, 8.14, 15.28], [6.57, 3.58, 15.4], [4.7, 6.65, 16.36], [4.7, 2.03, 16.45], [6.57, 0.48, 17.49], [6.58, 5.08, 17.53], [4.7, 8.14, 18.53], [4.7, 3.53, 18.61], [6.58, 6.58, 19.61], [6.57, 1.98, 19.69], [4.7, 0.45, 20.73], [4.7, 5.06, 20.75], [6.58, 8.12, 21.72], [6.58, 3.58, 21.84], [10.34, 8.72, 2.09], [10.34, 4.16, 2.2], [8.46, 1.12, 3.19], [8.46, 5.7, 3.26], [10.34, 2.6, 4.25], [10.34, 7.22, 4.31], [8.45, 8.75, 5.4], [8.46, 4.15, 5.41], [10.34, 1.08, 6.45], [10.34, 5.67, 6.5], [8.46, 2.6, 7.54], [8.46, 7.19, 7.57], [10.33, 8.69, 8.55], [10.34, 4.12, 8.68], [8.4, 1.04, 9.65], [8.46, 5.6, 9.75], [10.33, 7.09, 10.69], [10.34, 2.59, 10.81], [8.44, 3.94, 11.99], [8.55, 8.43, 12.04], [10.33, 6.54, 13.07], [10.33, 2.0, 13.3], [8.46, 0.53, 14.2], [8.47, 5.1, 14.31], [10.33, 8.12, 15.28], [10.33, 3.53, 15.38], [8.46, 6.64, 16.34], [8.46, 2.01, 16.44], [10.34, 0.46, 17.51], [10.33, 5.07, 17.52], [8.46, 8.13, 18.53], [8.46, 3.53, 18.6], [10.34, 6.58, 19.61], [10.33, 1.98, 19.69], [8.46, 0.45, 20.73], [8.46, 5.06, 20.75], [10.34, 8.12, 21.73], [10.34, 3.58, 21.84], [4.7, 1.53, 11.96]], "top_of_the_easiest_route_A": [[0.94, 4.94, 1.14], [0.94, 4.34, 22.95], [2.82, 7.7, 24.0], [4.7, 4.94, 1.14], [4.7, 4.34, 22.95], [6.58, 7.7, 24.0], [8.46, 4.94, 1.14], [8.46, 4.34, 22.95], [10.34, 7.7, 24.0], [0.94, 2.66, 0.97], [0.94, 7.25, 1.17], [0.94, 2.05, 22.77], [0.94, 6.71, 22.86], [2.82, 5.31, 23.99], [2.82, 0.88, 24.14], [4.7, 2.66, 0.97], [4.7, 7.25, 1.17], [4.7, 2.05, 22.77], [4.7, 6.71, 22.86], [6.58, 5.31, 23.99], [6.58, 0.88, 24.14], [8.46, 2.66, 0.97], [8.46, 7.25, 1.17], [8.46, 2.05, 22.77], [8.46, 6.71, 22.86], [10.34, 5.31, 23.99], [10.34, 0.88, 24.14], [2.82, 1.85, 2.0], [0.94, 8.06, 3.25], [2.82, 4.94, 4.34], [0.93, 1.89, 5.35], [2.82, 8.0, 6.51], [0.95, 4.98, 7.62], [2.81, 1.88, 8.55], [1.02, 8.13, 9.97], [2.88, 4.84, 10.87], [0.92, 1.6, 11.93], [2.82, 4.34, 13.29], [0.93, 7.49, 13.96], [2.8, 1.18, 15.36], [0.92, 4.31, 16.41], [2.81, 7.33, 17.41], [0.93, 1.2, 18.6], [2.82, 4.25, 19.68], [0.94, 7.33, 20.68], [2.82, 1.17, 21.92], [6.58, 1.85, 2.0], [4.7, 8.05, 3.24], [6.58, 4.93, 4.33], [4.71, 1.86, 5.33], [6.59, 8.01, 6.49], [4.71, 4.93, 7.56], [6.56, 1.85, 8.65], [4.76, 7.98, 9.78], [6.5, 4.83, 10.87], [4.38, 1.28, 11.94], [6.66, 4.1, 13.18], [4.73, 7.28, 14.1], [6.52, 1.12, 15.32], [4.71, 4.26, 16.43], [6.58, 7.32, 17.43], [4.69, 1.19, 18.61], [6.58, 4.25, 19.68], [4.7, 7.32, 20.68], [6.58, 1.17, 21.92], [10.34, 1.85, 2.0], [8.46, 8.05, 3.25], [10.34, 4.94, 4.35], [8.46, 1.88, 5.36], [10.36, 8.02, 6.54], [8.46, 4.94, 7.6], [10.3, 1.88, 8.66], [8.46, 7.97, 9.8], [10.37, 4.92, 10.87], [8.32, 1.78, 12.04], [10.33, 4.17, 13.19], [8.47, 7.35, 14.02], [10.3, 1.16, 15.35], [8.45, 4.27, 16.41], [10.34, 7.33, 17.41], [8.44, 1.19, 18.6], [10.33, 4.25, 19.68], [8.46, 7.33, 20.69], [10.34, 1.17, 21.91], [2.82, 8.72, 2.09], [2.82, 4.17, 2.2], [0.94, 1.13, 3.19], [0.94, 5.72, 3.26], [2.82, 2.62, 4.25], [2.82, 7.25, 4.34], [0.95, 8.79, 5.41], [0.94, 4.19, 5.42], [2.82, 1.1, 6.41], [2.82, 5.71, 6.49], [0.91, 2.66, 7.52], [0.96, 7.27, 7.64], [2.85, 8.78, 8.63], [2.84, 4.17, 8.63], [0.93, 1.16, 9.62], [0.98, 5.64, 9.78], [2.9, 7.05, 10.62], [2.79, 2.53, 10.7], [1.0, 3.95, 11.91], [-0.02, 8.61, 12.16], [2.84, 6.56, 13.06], [2.75, 2.08, 13.33], [0.93, 0.54, 14.29], [0.91, 5.09, 14.26], [2.82, 8.07, 15.26], [2.82, 3.52, 15.4], [0.94, 6.62, 16.29], [0.91, 1.99, 16.45], [2.81, 0.43, 17.52], [2.82, 5.03, 17.5], [0.93, 8.1, 18.52], [0.93, 3.51, 18.58], [2.82, 6.56, 19.6], [2.81, 1.96, 19.69], [0.94, 0.43, 20.73], [0.94, 5.04, 20.74], [2.82, 8.1, 21.72], [2.82, 3.57, 21.84], [6.58, 8.72, 2.09], [6.58, 4.17, 2.2], [4.7, 1.12, 3.18], [4.7, 5.71, 3.26], [6.58, 2.62, 4.24], [6.58, 7.24, 4.33], [4.7, 8.77, 5.41], [4.7, 4.16, 5.39], [6.58, 1.1, 6.45], [6.59, 5.71, 6.49], [4.7, 2.63, 7.5], [4.72, 7.23, 7.57], [6.61, 8.76, 8.64], [6.58, 4.15, 8.64], [4.66, 1.06, 9.61], [4.74, 5.62, 9.69], [6.62, 7.12, 10.71], [6.51, 2.49, 10.8], [4.65, 3.74, 12.02], [4.68, 8.2, 12.07], [6.6, 6.42, 13.05], [6.35, 1.84, 13.22], [4.64, 0.4, 14.24], [4.78, 4.98, 14.28], [6.6, 8.04, 15.25], [6.58, 3.45, 15.35], [4.71, 6.56, 16.35], [4.69, 1.95, 16.45], [6.57, 0.41, 17.5], [6.58, 5.02, 17.5], [4.7, 8.09, 18.52], [4.7, 3.49, 18.59], [6.58, 6.55, 19.6], [6.57, 1.96, 19.69], [4.7, 0.42, 20.74], [4.7, 5.03, 20.74], [6.58, 8.1, 21.72], [6.58, 3.57, 21.84], [10.34, 8.72, 2.09], [10.34, 4.18, 2.21], [8.46, 1.13, 3.2], [8.46, 5.72, 3.26], [10.33, 2.63, 4.25], [10.34, 7.26, 4.36], [8.48, 8.78, 5.42], [8.46, 4.18, 5.42], [10.33, 1.12, 6.46], [10.34, 5.72, 6.51], [8.44, 2.62, 7.55], [8.46, 7.24, 7.58], [10.35, 8.79, 8.67], [10.34, 4.18, 8.66], [8.43, 1.08, 9.78], [8.42, 5.62, 9.74], [10.35, 7.12, 10.58], [10.29, 2.57, 10.83], [8.47, 4.07, 11.79], [8.72, 8.55, 12.01], [10.32, 6.43, 13.04], [10.29, 1.88, 13.26], [8.4, 0.48, 14.2], [8.47, 5.02, 14.27], [10.31, 8.07, 15.26], [10.33, 3.49, 15.34], [8.45, 6.58, 16.31], [8.41, 1.95, 16.43], [10.32, 0.43, 17.51], [10.32, 5.03, 17.5], [8.46, 8.09, 18.52], [8.45, 3.49, 18.58], [10.34, 6.56, 19.6], [10.33, 1.96, 19.69], [8.46, 0.43, 20.73], [8.45, 5.03, 20.74], [10.34, 8.1, 21.72], [10.34, 3.57, 21.84], [2.3, -0.2, 11.87]]}, "notes_on_the_results": {"doubts": ["For the Si interstitial, at the boundary: its lowest form has an atom on another element's site, and might come apart.", "For the Si interstitial, in the perfect crystal: its lowest form has an atom on another element's site, and might come apart."]}, "run_times": ["search for forms and paths on the learned potential PET-MAD (199 atoms): 6,828 s on 16 vCPUs (AMD EPYC).", "r²SCAN relaxations of forms, paths and saddles in the DFT code, 29 runs (97 to 199 atoms): 170 to 3,867 s each on 8 vCPUs (AMD EPYC, Intel Xeon).", "search for forms and paths on the learned potential PET-MAD, 13 runs (97 to 199 atoms): 2 to 579 s each on 8 vCPUs (AMD EPYC, Intel Xeon).", "r²SCAN single point, with a search for lower electronic states, in the DFT code, 18 runs (199 atoms): 762 to 3,175 s each on 16 vCPUs (AMD EPYC, Intel Xeon).", "PBEsol stresses of the perfect crystal, for its lattice, in the DFT code (3 atoms): 6 s on 16 vCPUs (AMD EPYC).", "PBEsol single point, with a search for lower electronic states, in the DFT code, 4 runs (199 atoms): 321 to 422 s each on 16 vCPUs (AMD EPYC, Intel Xeon).", "RPBE stresses of the perfect crystal, for its lattice, in the DFT code (3 atoms): 6 s on 16 vCPUs (AMD EPYC).", "RPBE single point, with a search for lower electronic states, in the DFT code, 4 runs (199 atoms): 343 to 921 s each on 16 vCPUs (AMD EPYC, Intel Xeon).", "r²SCAN single point, with a search for lower electronic states, in the DFT code, 3 runs (198 to 325 atoms): 42 to 88 s each on one H100.", "PBEsol single point, with a search for lower electronic states, in the DFT code (198 atoms): 27 s on one H200.", "RPBE single point, with a search for lower electronic states, in the DFT code (198 atoms): 28 s on one H200.", "r²SCAN single point, with a search for lower electronic states, in the DFT code, 6 runs (96 to 97 atoms): 333 to 702 s each on 8 vCPUs (AMD EPYC).", "PBEsol single point, with a search for lower electronic states, in the DFT code, 3 runs (96 to 97 atoms): 149 to 208 s each on 8 vCPUs (AMD EPYC).", "RPBE single point, with a search for lower electronic states, in the DFT code, 3 runs (96 to 97 atoms): 137 to 259 s each on 8 vCPUs (AMD EPYC, Intel Xeon).", "r²SCAN relaxation (97 atoms): 82 s on 8 vCPUs (AMD EPYC).", "r²SCAN relaxation (325 atoms): 16 s on one H100."]}